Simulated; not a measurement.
{"material": "R-3m Bi₂Se₃(0001) on P2₁2₁2₁ BaGeO₃(001)", "family": "junctions of semiconductors and insulators", "design": {"substrate": "BaGeO3", "film": "Bi2Se3", "fit": 1}, "method": "One abrupt interface between two stoichiometric slabs in vacuum, at 0 K, with the film strained to the substrate. Indices are on the axes of each space group's standard setting. Each crystal was relaxed beforehand in r²SCAN+rVV10 in VASP. The learned potential PET-MAD ranked its faces and endings, and with D3 chose the arrangement, and but for magnetic metals and some other magnets set the film's thinning and inner displacements and each slab's far face, which DFT holds as they are. r²SCAN+rVV10 in our DFT code (PAW, 480 eV, dipole correction) relaxed up to 6 Å on each side of the interface, and the same atoms of each slab alone, for up to three pairs of endings. The values are those of the pair with the highest work of separation less the cost of its two cuts, which is the potential's less what the bare slabs gain in DFT. Band edges are those of the unstrained bulk crystals in HSE06, plus any spin–orbit shift, lined up by the atoms' potentials in each slab's middle, and followed to the interface along any field there. The spin–orbit shifts of Bi₂Se₃ are HSE06's own, on that build. They're how far the whole zone's edges move, against the mean potential, when the coupling is turned on. The spin–orbit shifts of BaGeO₃ are from r²SCAN in VASP.", "check_against_measurements": {"summary": "The valence offsets were compared with published measurements on 103 pairs, whatever face was measured, and the conduction offsets on 40, many of them derived from measured gaps. They were 0.91 and 0.93 eV off (root mean square). Half of the valence offsets were within 0.38 eV, but 19 missed by over 1 eV, and the worst by 3.9 eV. Sorted afterwards, those with a face that is said to be made neutral by a partly filled plane, or with a warning of a field, did no better than predicting no change, and those with a gap of over 6 eV were about 1.2 eV off. The work and the dipole are unchecked. About a fifth of the library was added after this comparison: most of its magnets, ordered alloys and semimetals, every crystal of over 24 atoms, and those with Pr, Nd or a noble gas.", "properties": {"valence offset": {"bar": "missed, with a mean error in a change of 0.92 eV, against a bar of 0.35 and 1.76 for predicting no change", "least_change_taken_as_resolved": "0.95 eV"}, "conduction offset": {"bar": "missed, with a mean error in a change of 0.70 eV, against a bar of 0.35 and 1.42 for predicting no change", "least_change_taken_as_resolved": "0.95 eV"}}}, "known_limit": "Our DFT code often warns that a k-mesh, which is shifted off Γ, lacks the crystal's symmetry. For 107 bulk crystals with that warning, the HSE06 gaps were within 0.1 eV of VASP's. Its effect on the slabs is untested.", "warnings": ["Nothing tests how far the two crystals would react in time, or whether this interface could be grown. Other faces, endings or oxygen contents can give very different values."], "caution": "Some of these results are doubtful; see the notes after them.", "substrate": {"formula": "BaGeO3", "space_group": "P2_12_12_1", "lattice_lengths_A": [4.594, 5.7, 12.793], "face": "(001)", "cells_in_the_ending": 1, "outer_planes_before_relaxing": "O, Ba at 0.5 Å, GeO at 1.2 Å, O at 1.6 Å", "on_the_relaxed_bare_face": "each element's outermost atom lies at a depth of 0.0 Å for O, 0.4 Å for Ba and 1.1 Å for Ge", "hse06_gap_eV": 5.5, "r2scan_rvv10_gap_without_spin_orbit_coupling_eV": 4.32, "spin_orbit_coupling_included": true, "bare_ionisation_energy_eV": 6.62, "bare_electron_affinity_eV": 1.11}, "film": {"formula": "Bi2Se3", "space_group": "R-3m", "lattice_lengths_A": [4.148, 4.148, 29.205], "face": "(0001)", "cells_in_the_ending": 1, "outer_planes_before_relaxing": "Se, Bi at 1.6 Å", "on_the_relaxed_bare_face": "each element's outermost atom lies at a depth of 0.0 Å for Se and 1.5 Å for Bi", "note": "The lattice lengths are the unstrained crystal's, and the bare levels the strained film's.", "hse06_gap_eV": null, "r2scan_rvv10_gap_without_spin_orbit_coupling_eV": 0.57, "spin_orbit_coupling_included": true, "bare_ionisation_energy_eV": null, "bare_electron_affinity_eV": null}, "fit": "7 cells of Bi₂Se₃(0001) on 4 of BaGeO₃(001), with [10-10] along [110], in 104.7 Å² and 225 atoms; the film is strained by +2.8% and −2.3% in the plane and −0.1% along its normal", "values": {"valence_offset_eV": null, "conduction_offset_eV": null, "work_of_separation_J_per_m2": 0.28, "shortest_distance_across_A": 2.95, "interface_dipole_eV": 0.4, "alignment": null}, "standard_errors": {}, "definitions": {"valence_offset_eV": "The film's valence edge less the substrate's.", "conduction_offset_eV": "The film's conduction edge less the substrate's.", "work_of_separation_J_per_m2": "The energy to part the interface into two relaxed slabs, with the film still strained.", "shortest_distance_across_A": "The shortest distance between an atom of the substrate and one of the film.", "interface_dipole_eV": "How far joining raises the film's levels against the substrate's, from where a common vacuum level puts them."}, "search": ["the learned potential PET-MAD, with D3's dispersion, relaxed 32 placings, and has a work of separation of 0.31 J/m² for this one", "BaGeO₃ ends, before relaxing and in one cell of its face, in O, Ba at 0.5 Å, GeO at 1.2 Å, O at 1.6 Å", "Bi₂Se₃ ends, before relaxing and in one cell of its face, in Se, Bi at 1.6 Å"], "other_endings": [], "bonding": "shortest distance across 2.95 Å (Se–O, the film's atom first); contacts within 1.17 times their covalent radii and 0.7 Å of both atoms' shortest: Se–Ba 3.8 per nm² at 3.37–3.90 Å", "structure": {"cell_A": [[4.594, 5.7, 0.0], [-9.187, 11.4, 0.0], [0.0, 0.0, 60.48]], "symbols": "O Ba O Ge O O Ge O Ba O O Ba O Ge O O Ge O Ba O O Ba O Ge O O Ge O Ba O O Ba O Ge O O Ge O Ba O O Ba O Ge O O Ge O Ba O O Ba O Ge O O Ge O Ba O O Ba O Ge O O Ge O Ba O O Ba O Ge O O Ge O Ba O O Ba O Ge O O Ge O Ba O O Ba O Ge O O Ge O Ba O O Ba O Ge O O Ge O Ba O O Ba O Ge O O Ge O Ba O Se Bi Se Bi Se Se Bi Se Bi Se Se Bi Se Bi Se Se Bi Se Bi Se Se Bi Se Bi Se Se Bi Se Bi Se Se Bi Se Bi Se Se Bi Se Bi Se Se Bi Se Bi Se Se Bi Se Bi Se Se Bi Se Bi Se Se Bi Se Bi Se Se Bi Se Bi Se Se Bi Se Bi Se Se Bi Se Bi Se Se Bi Se Bi Se Se Bi Se Bi Se Se Bi Se Bi Se Se Bi Se Bi Se Se Bi Se Bi Se Se Bi Se Bi Se", "substrate_atoms": 120, "positions_from_the_learned_potential_A": [[-3.52, 10.94, 7.16], [-1.29, 6.71, 7.57], [-3.52, 8.0, 8.09], [-3.81, 9.69, 8.28], [-1.01, 9.71, 8.62], [-3.31, 10.13, 9.98], [-1.53, 10.26, 10.25], [-1.24, 6.27, 10.33], [-3.6, 7.5, 11.05], [-1.19, 9.2, 11.55], [-3.42, 6.34, 13.42], [-1.04, 10.37, 13.9], [-3.4, 9.15, 14.55], [-3.11, 7.45, 14.7], [-1.32, 7.35, 15.02], [-3.62, 6.9, 16.35], [-0.81, 6.8, 16.66], [-1.1, 10.8, 16.81], [-3.34, 9.58, 17.47], [-1.13, 7.91, 17.94], [-3.49, 10.73, 19.81], [-1.31, 6.75, 20.34], [-3.56, 7.96, 21.03], [-3.85, 9.66, 21.12], [-1.03, 9.77, 21.39], [-3.33, 10.22, 22.74], [-1.54, 10.24, 23.08], [-1.23, 6.27, 23.18], [-3.61, 7.5, 23.85], [-1.24, 9.02, 24.23], [-8.11, 10.94, 7.16], [-1.29, 12.41, 7.57], [-3.52, 13.7, 8.09], [-3.81, 15.39, 8.28], [-5.61, 9.71, 8.62], [-7.91, 10.13, 9.98], [-6.13, 10.26, 10.25], [-1.24, 11.97, 10.33], [-3.6, 13.2, 11.05], [-5.78, 9.2, 11.55], [-3.42, 12.04, 13.42], [-5.63, 10.37, 13.9], [-3.4, 14.85, 14.55], [-3.11, 13.15, 14.7], [-5.92, 7.35, 15.02], [-3.62, 12.6, 16.35], [-5.4, 6.8, 16.66], [-5.69, 10.8, 16.81], [-3.34, 15.28, 17.47], [-5.72, 7.91, 17.94], [-8.1, 10.77, 19.78], [-1.31, 12.43, 20.32], [-3.55, 13.69, 20.95], [-3.85, 15.39, 21.08], [-5.63, 9.8, 21.37], [-7.93, 10.23, 22.71], [-6.14, 10.26, 23.06], [-1.23, 11.93, 23.21], [-3.6, 13.21, 23.74], [-5.85, 9.01, 24.19], [1.08, 5.24, 7.16], [-5.88, 12.41, 7.57], [1.07, 2.3, 8.09], [0.78, 3.98, 8.28], [-5.61, 15.41, 8.62], [1.28, 4.43, 9.98], [3.06, 4.56, 10.25], [-5.83, 11.97, 10.33], [1.0, 1.8, 11.05], [-5.78, 14.9, 11.55], [-8.02, 12.04, 13.42], [3.55, 4.67, 13.9], [1.2, 3.45, 14.55], [-7.7, 13.15, 14.7], [-5.92, 13.05, 15.02], [-8.21, 12.6, 16.35], [-5.4, 12.5, 16.66], [3.49, 5.1, 16.81], [1.26, 3.88, 17.47], [-5.72, 13.61, 17.94], [1.1, 5.05, 19.8], [-5.92, 12.44, 20.32], [1.05, 2.28, 21.02], [0.76, 3.98, 21.11], [-5.63, 15.53, 21.36], [1.28, 4.54, 22.74], [3.08, 4.57, 23.07], [-5.84, 11.95, 23.21], [1.0, 1.84, 23.86], [-5.79, 14.72, 24.18], [-3.52, 5.24, 7.16], [3.3, 6.71, 7.57], [1.07, 8.0, 8.09], [0.78, 9.69, 8.28], [-1.01, 4.01, 8.62], [-3.31, 4.43, 9.98], [-1.53, 4.56, 10.25], [3.35, 6.27, 10.33], [1.0, 7.5, 11.05], [-1.19, 3.5, 11.55], [1.17, 6.34, 13.42], [-1.04, 4.67, 13.9], [1.2, 9.15, 14.55], [1.49, 7.45, 14.7], [-1.32, 1.65, 15.02], [0.98, 6.9, 16.35], [-0.81, 1.1, 16.66], [-1.1, 5.1, 16.81], [1.26, 9.58, 17.47], [-1.13, 2.21, 17.94], [-3.51, 5.03, 19.81], [3.29, 6.76, 20.34], [1.05, 7.96, 21.03], [0.75, 9.66, 21.12], [-1.02, 4.11, 21.37], [-3.32, 4.52, 22.75], [-1.52, 4.58, 23.05], [3.36, 6.26, 23.25], [0.99, 7.52, 23.86], [-1.19, 3.37, 24.2], [0.67, 1.9, 53.32], [3.73, 5.74, 51.78], [-7.65, 11.22, 49.85], [-4.61, 15.07, 47.94], [3.7, 5.87, 46.39], [-7.66, 11.21, 43.63], [-4.61, 15.04, 42.08], [3.71, 5.83, 40.14], [-7.67, 11.27, 38.21], [-4.61, 15.1, 36.66], [3.71, 5.78, 33.91], [-7.67, 11.24, 32.35], [-4.6, 15.09, 30.43], [3.65, 5.9, 28.51], [-7.71, 11.4, 26.96], [1.33, 5.98, 53.32], [-0.21, 4.11, 51.78], [2.19, 3.89, 49.85], [0.64, 2.05, 47.94], [-0.24, 4.24, 46.39], [2.18, 3.88, 43.63], [0.64, 2.01, 42.08], [-0.23, 4.2, 40.14], [2.18, 3.95, 38.21], [0.64, 2.07, 36.66], [-0.22, 4.15, 33.91], [2.18, 3.91, 32.35], [0.61, 2.06, 30.41], [-0.24, 4.32, 28.47], [2.09, 4.06, 26.93], [-1.95, 8.42, 53.32], [-3.49, 6.55, 51.78], [-1.09, 6.33, 49.85], [-2.64, 4.49, 47.94], [-3.52, 6.69, 46.39], [-1.1, 6.32, 43.63], [-2.64, 4.45, 42.08], [-3.51, 6.64, 40.14], [-1.11, 6.39, 38.21], [-2.64, 4.52, 36.66], [-3.5, 6.6, 33.91], [-1.1, 6.35, 32.35], [-2.65, 4.5, 30.45], [-3.53, 6.72, 28.54], [-1.12, 6.52, 26.95], [-2.61, 4.35, 53.32], [0.44, 8.18, 51.78], [-1.75, 2.26, 49.85], [1.3, 6.12, 47.94], [0.42, 8.32, 46.39], [-1.75, 2.25, 43.63], [1.3, 6.08, 42.08], [0.43, 8.27, 40.14], [-1.76, 2.32, 38.21], [1.29, 6.14, 36.66], [0.43, 8.22, 33.91], [-1.76, 2.28, 32.35], [1.27, 6.13, 30.41], [0.42, 8.38, 28.51], [-1.8, 2.38, 26.98], [-5.23, 10.86, 53.32], [-6.77, 9.0, 51.78], [-4.37, 8.78, 49.85], [-1.32, 12.63, 47.94], [-6.8, 9.13, 46.39], [-4.38, 8.77, 43.63], [-1.32, 12.6, 42.08], [-6.79, 9.08, 40.14], [-4.39, 8.83, 38.21], [-1.33, 12.66, 36.66], [-6.79, 9.04, 33.91], [-4.39, 8.8, 32.35], [-1.32, 12.68, 30.42], [-6.79, 9.19, 28.51], [-4.37, 8.95, 27.01], [-1.29, 12.49, 53.32], [-2.84, 10.63, 51.78], [-0.44, 10.4, 49.85], [-1.98, 8.56, 47.94], [-2.86, 10.76, 46.39], [-0.44, 10.4, 43.63], [-1.98, 8.52, 42.08], [-2.85, 10.71, 40.14], [-0.45, 10.46, 38.21], [-1.99, 8.59, 36.66], [-2.85, 10.67, 33.91], [-0.45, 10.42, 32.35], [-1.97, 8.6, 30.46], [-2.81, 10.77, 28.54], [-0.41, 10.61, 26.94], [-4.58, 14.93, 53.32], [-6.12, 13.07, 51.78], [-3.72, 12.85, 49.85], [-5.26, 11.0, 47.94], [-6.14, 13.2, 46.39], [-3.72, 12.84, 43.63], [-5.26, 10.97, 42.08], [-6.14, 13.15, 40.14], [-3.73, 12.9, 38.21], [-5.27, 11.03, 36.66], [-6.13, 13.11, 33.91], [-3.73, 12.87, 32.35], [-5.26, 11.04, 30.41], [-6.22, 13.26, 28.52], [-3.76, 13.0, 27.08]], "relaxed_positions_A": [[-3.52, 10.94, 7.16], [-1.29, 6.71, 7.57], [-3.52, 8.0, 8.09], [-3.81, 9.69, 8.28], [-1.01, 9.71, 8.62], [-3.31, 10.13, 9.98], [-1.53, 10.26, 10.25], [-1.24, 6.27, 10.33], [-3.6, 7.5, 11.05], [-1.19, 9.2, 11.55], [-3.42, 6.34, 13.42], [-1.04, 10.37, 13.9], [-3.4, 9.15, 14.55], [-3.11, 7.45, 14.7], [-1.32, 7.35, 15.02], [-3.62, 6.9, 16.35], [-0.81, 6.8, 16.66], [-1.1, 10.8, 16.81], [-3.34, 9.58, 17.47], [-1.13, 7.91, 17.94], [-3.49, 10.74, 19.83], [-1.31, 6.74, 20.31], [-3.56, 7.95, 21.03], [-3.85, 9.66, 21.12], [-1.03, 9.76, 21.42], [-3.33, 10.2, 22.75], [-1.54, 10.25, 23.1], [-1.24, 6.28, 23.18], [-3.6, 7.49, 23.79], [-1.24, 9.04, 24.27], [-8.11, 10.94, 7.16], [-1.29, 12.41, 7.57], [-3.52, 13.7, 8.09], [-3.81, 15.39, 8.28], [-5.61, 9.71, 8.62], [-7.91, 10.13, 9.98], [-6.13, 10.26, 10.25], [-1.24, 11.97, 10.33], [-3.6, 13.2, 11.05], [-5.78, 9.2, 11.55], [-3.42, 12.04, 13.42], [-5.63, 10.37, 13.9], [-3.4, 14.85, 14.55], [-3.11, 13.15, 14.7], [-5.92, 7.35, 15.02], [-3.62, 12.6, 16.35], [-5.4, 6.8, 16.66], [-5.69, 10.8, 16.81], [-3.34, 15.28, 17.47], [-5.72, 7.91, 17.94], [-8.11, 10.79, 19.8], [-1.31, 12.42, 20.3], [-3.55, 13.69, 20.95], [-3.85, 15.39, 21.08], [-5.63, 9.8, 21.39], [-7.92, 10.23, 22.71], [-6.13, 10.27, 23.07], [-1.23, 11.94, 23.23], [-3.59, 13.21, 23.7], [-5.85, 9.03, 24.21], [1.08, 5.24, 7.16], [-5.88, 12.41, 7.57], [1.07, 2.3, 8.09], [0.78, 3.98, 8.28], [-5.61, 15.41, 8.62], [1.28, 4.43, 9.98], [3.06, 4.56, 10.25], [-5.83, 11.97, 10.33], [1.0, 1.8, 11.05], [-5.78, 14.9, 11.55], [-8.02, 12.04, 13.42], [3.55, 4.67, 13.9], [1.2, 3.45, 14.55], [-7.7, 13.15, 14.7], [-5.92, 13.05, 15.02], [-8.21, 12.6, 16.35], [-5.4, 12.5, 16.66], [3.49, 5.1, 16.81], [1.26, 3.88, 17.47], [-5.72, 13.61, 17.94], [1.1, 5.06, 19.82], [-5.91, 12.43, 20.3], [1.06, 2.27, 21.04], [0.77, 3.98, 21.12], [-5.62, 15.52, 21.38], [1.29, 4.54, 22.75], [3.09, 4.58, 23.08], [-5.84, 11.96, 23.22], [1.01, 1.83, 23.81], [-5.79, 14.74, 24.21], [-3.52, 5.24, 7.16], [3.3, 6.71, 7.57], [1.07, 8.0, 8.09], [0.78, 9.69, 8.28], [-1.01, 4.01, 8.62], [-3.31, 4.43, 9.98], [-1.53, 4.56, 10.25], [3.35, 6.27, 10.33], [1.0, 7.5, 11.05], [-1.19, 3.5, 11.55], [1.17, 6.34, 13.42], [-1.04, 4.67, 13.9], [1.2, 9.15, 14.55], [1.49, 7.45, 14.7], [-1.32, 1.65, 15.02], [0.98, 6.9, 16.35], [-0.81, 1.1, 16.66], [-1.1, 5.1, 16.81], [1.26, 9.58, 17.47], [-1.13, 2.21, 17.94], [-3.51, 5.04, 19.83], [3.29, 6.76, 20.31], [1.05, 7.96, 21.04], [0.75, 9.66, 21.13], [-1.02, 4.09, 21.39], [-3.31, 4.5, 22.76], [-1.51, 4.58, 23.07], [3.37, 6.27, 23.27], [0.99, 7.5, 23.8], [-1.18, 3.39, 24.24], [0.68, 1.91, 53.31], [3.73, 5.74, 51.78], [-7.65, 11.22, 49.84], [-4.6, 15.08, 47.93], [3.7, 5.88, 46.38], [-7.66, 11.21, 43.63], [-4.6, 15.04, 42.08], [3.71, 5.83, 40.14], [-7.66, 11.28, 38.21], [-4.61, 15.1, 36.65], [3.72, 5.78, 33.9], [-7.66, 11.24, 32.35], [-4.61, 15.09, 30.42], [3.64, 5.91, 28.48], [-7.72, 11.38, 26.93], [1.33, 5.98, 53.31], [-0.21, 4.11, 51.78], [2.19, 3.89, 49.84], [0.65, 2.05, 47.93], [-0.23, 4.25, 46.38], [2.19, 3.88, 43.63], [0.65, 2.01, 42.08], [-0.23, 4.2, 40.14], [2.18, 3.95, 38.21], [0.64, 2.08, 36.65], [-0.22, 4.15, 33.9], [2.18, 3.91, 32.35], [0.61, 2.06, 30.41], [-0.24, 4.32, 28.44], [2.1, 4.05, 26.89], [-1.95, 8.42, 53.31], [-3.49, 6.56, 51.78], [-1.09, 6.33, 49.84], [-2.63, 4.49, 47.93], [-3.52, 6.69, 46.38], [-1.1, 6.33, 43.63], [-2.63, 4.46, 42.08], [-3.51, 6.64, 40.14], [-1.1, 6.39, 38.21], [-2.64, 4.52, 36.65], [-3.5, 6.6, 33.9], [-1.1, 6.36, 32.35], [-2.66, 4.5, 30.45], [-3.54, 6.72, 28.5], [-1.13, 6.51, 26.91], [-2.6, 4.35, 53.31], [0.45, 8.18, 51.78], [-1.75, 2.26, 49.84], [1.3, 6.12, 47.93], [0.42, 8.32, 46.38], [-1.75, 2.25, 43.63], [1.3, 6.08, 42.08], [0.43, 8.27, 40.14], [-1.76, 2.32, 38.21], [1.3, 6.15, 36.65], [0.44, 8.23, 33.9], [-1.76, 2.28, 32.35], [1.27, 6.13, 30.4], [0.41, 8.38, 28.49], [-1.81, 2.39, 26.94], [-5.23, 10.86, 53.31], [-6.77, 9.0, 51.78], [-4.37, 8.78, 49.84], [-1.32, 12.63, 47.93], [-6.8, 9.13, 46.38], [-4.38, 8.77, 43.63], [-1.32, 12.6, 42.08], [-6.79, 9.08, 40.14], [-4.38, 8.83, 38.21], [-1.33, 12.66, 36.65], [-6.78, 9.04, 33.9], [-4.38, 8.8, 32.35], [-1.33, 12.68, 30.41], [-6.8, 9.18, 28.5], [-4.4, 8.94, 26.97], [-1.29, 12.49, 53.31], [-2.83, 10.63, 51.78], [-0.43, 10.41, 49.84], [-1.98, 8.56, 47.93], [-2.86, 10.76, 46.38], [-0.44, 10.4, 43.63], [-1.98, 8.53, 42.08], [-2.85, 10.71, 40.14], [-0.45, 10.46, 38.21], [-1.98, 8.59, 36.65], [-2.85, 10.67, 33.9], [-0.45, 10.43, 32.35], [-1.98, 8.59, 30.45], [-2.83, 10.76, 28.51], [-0.45, 10.59, 26.9], [-4.57, 14.94, 53.31], [-6.11, 13.07, 51.78], [-3.71, 12.85, 49.84], [-5.26, 11.0, 47.93], [-6.14, 13.2, 46.38], [-3.72, 12.84, 43.63], [-5.26, 10.97, 42.08], [-6.13, 13.16, 40.14], [-3.73, 12.9, 38.21], [-5.27, 11.03, 36.65], [-6.13, 13.11, 33.9], [-3.73, 12.87, 32.35], [-5.27, 11.04, 30.4], [-6.22, 13.26, 28.5], [-3.77, 12.98, 27.05]], "largest_force_eV_per_A": 0.043}, "notes_on_the_results": {"warnings": ["Over the whole zone, and with spin–orbit coupling, HSE06 leaves Bi₂Se₃ next to no gap, so it has no band edges to line up."], "why_null": "Values of hse06_gap_eV, bare_ionisation_energy_eV, bare_electron_affinity_eV, valence_offset_eV, conduction_offset_eV and alignment that aren't known to be sound are left out."}, "run_times": ["structure search with the learned potential PET-MAD and D3 (225 atoms): 455 s on 16 vCPUs (AMD EPYC).", "r²SCAN+rVV10 potentials and edges of a bulk crystal in our DFT code, 2 runs (5 to 20 atoms): 10 to 19 s each on 16 vCPUs (AMD EPYC, Intel Xeon).", "HSE06 band edges of a bulk crystal in our DFT code (20 atoms): 12 s on 60 vCPUs (AMD EPYC).", "HSE06 band edges of a bulk crystal in our DFT code (5 atoms): 9 s on 16 vCPUs (AMD EPYC).", "r²SCAN+rVV10 relaxation of a slab in our DFT code, 3 runs (105 to 225 atoms): 68 to 949 s each on 16 vCPUs (AMD EPYC, Intel Xeon).", "r²SCAN+rVV10 single point of a slab in our DFT code (225 atoms): 660 s on 60 vCPUs (Intel Xeon).", "r²SCAN+rVV10 single point of a slab in our DFT code, 2 runs (105 to 120 atoms): 69 to 107 s each on 16 vCPUs (AMD EPYC).", "HSE06 band edges of BaGeO₃, at listed points and over the zone, in our DFT code (20 atoms): 22 s on 16 vCPUs (AMD EPYC).", "HSE06 band edges of Bi₂Se₃, at listed points and over the zone, in our DFT code (5 atoms): 15 s on 16 vCPUs (AMD EPYC).", "HSE06 band edges of Bi₂Se₃ over the zone, without and with spin–orbit coupling, each started from r²SCAN, in our DFT code (5 atoms): 351 s on 16 vCPUs (Intel Xeon)."]}